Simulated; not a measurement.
{"subject": "Diffusion of N along the Σ5 (310)[001] symmetric tilt boundary of Cu (fcc)", "series": ["Solutes and the host's own atoms diffusing along the Σ5 (310)[001] symmetric tilt boundary of Cu (fcc), in which the moving element changes", "Diffusion of N along grain boundaries of Cu (fcc), in which the boundary changes", "Diffusion of N along the Σ5 (310)[001] symmetric tilt boundary of metals, in which the host changes"], "method": "Plane-wave PAW r²SCAN, at a cutoff of 510 eV, with no spin–orbit coupling, zero-point energy, tunnelling or entropy. The periodic cell has 160 sites and one defect, 9.1 Å from its images. Its size is fixed, as are the atoms at its second boundary, 11.6 Å away. The perfect crystal's cell has 108 sites, and meshes that are about as dense. A learned potential proposed the defect's forms and the hops between them, some of several atoms at once, within about 4.5 Å of the boundary. An optimiser of ours then relaxed on r²SCAN's forces the forms that might be lowest, and the forms and saddles of the lowest routes, aiming at 0.03 eV/Å, on 4 k-points and with a Gaussian smearing of 0.25 eV. Those runs had no spin. Hops in which atoms pass from site to site in a ring round the cell were left out. Each relaxed hop was traced from end to end, in steps that move no atom by more than about 1 Å, so a short one may have no points but its ends and its top. No frequencies were calculated. Each energy is a single point on 32 k-points, with a search for lower electronic states, extrapolated from a smearing of 0.15 eV. There the program solves a few k-points and interpolates to the rest, and the search's trials take a coarser mesh. The other methods are such single points on r²SCAN's deciding structures, on 32 k-points, scaled to their own volume of Cu: PBEsol (480 eV, lengths × 0.9964) and RPBE (480 eV, lengths × 1.0269). Lengths, charges and moments are r²SCAN's. A route is a chain of hops that carries N on without end, at least partly along the named direction, and its migration barrier is its highest point over that defect's lowest form. Each activation energy counts from the lowest state in its own cell, so where the boundary binds the mover it can have a higher one than the crystal and still carry more. An activation energy adds the cost of forming that defect from the lowest state of N in the same cell, with the host's atoms taken from or given to the perfect crystal. N was made to travel only as an interstitial.", "known_errors": "In random cases without a gap, a second search, twice as hard and on another potential, changed the easiest direction's value by 0.03 eV on average (2% of the mean value), and by over 0.1 eV in 4 of 32, and the other direction's by 0.02 eV on average (1% of the mean value), and by over 0.1 eV in 3 of 32. In tests, mostly of metals' grain boundaries, a new search in a cell of about twice the area changed the easiest direction's value by 0.15 eV on average (8% of the mean value), and by over 0.1 eV in 7 of 12, and the other direction's by 0.13 eV on average (6% of the mean value), and by over 0.1 eV in 3 of 11. One ordered boundary or interface at 0 K isn't a real one, which is more disordered and has many routes.", "lab_check": "This sort missed its lab check, of activation energies in metals. Differences between guests in one metal were off by 0.41 eV, or 148% of their measured size. Differences between metals' self-diffusion were off by 0.50 eV, or 54% of their measured size. Most guests' measurements are of the triple product, which includes segregation, and were compared with the route's top over the guest in the perfect crystal. The median of three of our higher-energy boundaries stood for a polycrystal. Each was taken in its easiest direction, though a real polycrystal needs the harder ones too.", "clean_boundary": {"method": "r²SCAN", "crystal": "fcc", "sigma": 5, "disorientation_deg": 36.87, "energy_J_m2": 0.972, "excess_volume_A": 0.33, "work_of_separation_J_m2": 2.82, "roomiest_hole_radius_A": 2.03, "roomiest_hole_radius_in_the_bulk_A": 1.79, "repeat_in_coincidence_cells": 1, "found_by": "A search of 1,189 trials on interatomic potentials, ranked by the learned PET-MAD, varied the grains' slide, the boundary's number of atoms and its repeat, at the crystal's composition. r²SCAN relaxed the lowest candidates, and this is the lowest of those that ended soundly, or the simplest that ties with it."}, "in_the_perfect_crystal": [{"defect": "N on a site", "searched": {"PET-MAD": {"starts": 5, "forms": 1}, "r²SCAN": {"forms": 1}}, "forms": [{"form": "A", "N": {"neighbours_A": {"Cu": [1.88, 1.89, 1.89, 1.89, 1.98]}, "next_atom_beyond_those_A": 3.03, "Voronoi_volume_A3": 9.6, "from_the_nearest_Cu_site_A": 1.63, "Bader_charge_e": -1.16}, "over_the_lowest_form_eV": {"r²SCAN": 0.0}}], "lowest_form_over_the_lowest_state_of_N_here_eV": {"r²SCAN": 0.8, "PBEsol": 0.87, "RPBE": 0.69}}, {"defect": "N as an interstitial", "searched": {"PET-MAD": {"starts": 23, "forms": 2, "paths": 8}, "r²SCAN": {"forms": 2, "paths": 1, "further_tops_looked_at": 3}}, "forms": [{"form": "A", "N": {"neighbours_A": {"Cu": [1.91, 1.91, 1.91, 1.91, 1.91, 1.92]}, "next_atom_beyond_those_A": 3.14, "Voronoi_volume_A3": 7.0, "Bader_charge_e": -1.26}, "over_the_lowest_form_eV": {"r²SCAN": 0.0}}, {"form": "B", "N": {"neighbours_A": {"Cu": [1.81, 1.81, 1.81, 1.82]}, "next_atom_beyond_those_A": 2.98, "Voronoi_volume_A3": 8.7, "Bader_charge_e": -1.09}, "over_the_lowest_form_eV": {"r²SCAN": 1.08}}], "lowest_form_over_the_lowest_state_of_N_here_eV": {"r²SCAN": 0.0, "PBEsol": 0.0, "RPBE": 0.0}, "main_hops": [{"hop": 1, "between_forms": ["A", "B"], "atoms_that_move_A": [["N", 1.55]], "N_at_the_top": {"neighbours_A": {"Cu": [1.81, 1.81, 1.81, 1.82]}, "next_atom_beyond_those_A": 2.98, "Voronoi_volume_A3": 8.7, "Bader_charge_e": -1.09}, "top": "Its higher end, as no barrier was found between the two.", "top_over_its_two_ends_eV": {"r²SCAN": [1.08, 0.0]}, "top_over_the_lowest_form_eV": {"r²SCAN": 1.08}}], "lowest_route_in_any_direction": {"hops_in_a_repeat": 2, "repeat_A": 2.53, "highest_hop": 1, "migration_barrier_eV": {"r²SCAN": 1.08, "PBEsol": 1.08, "RPBE": 0.86}}}], "at_the_boundary": [{"defect": "N on a site", "searched": {"PET-MAD": {"starts": 25, "forms": 10}, "r²SCAN": {"forms": 3}}, "forms": [{"form": "A", "N": {"height_A": 1.0, "neighbours_A": {"Cu": [1.94, 1.94, 1.95, 2.03, 2.09]}, "next_atom_beyond_those_A": 2.76, "Voronoi_volume_A3": 9.7, "from_the_nearest_Cu_site_A": 1.03, "Bader_charge_e": -1.14}, "over_the_lowest_form_eV": {"r²SCAN": 0.0}}, {"form": "B", "N": {"height_A": 0.01, "neighbours_A": {"Cu": [1.96, 1.96, 2.08, 2.08, 2.08, 2.09]}, "next_atom_beyond_those_A": 2.97, "Voronoi_volume_A3": 9.4, "from_the_nearest_Cu_site_A": 0.84, "Bader_charge_e": -1.16}, "over_the_lowest_form_eV": {"r²SCAN": 0.13}}, {"form": "C", "N": {"height_A": 1.65, "neighbours_A": {"Cu": [2.0, 2.03, 2.04, 2.04, 2.05]}, "next_atom_beyond_those_A": 2.49, "Voronoi_volume_A3": 9.3, "from_the_nearest_Cu_site_A": 0.52, "Bader_charge_e": -1.16}, "host_atoms_well_off_their_sites": 1, "over_the_lowest_form_eV": {"r²SCAN": 0.14}}], "lowest_form_over_the_lowest_state_of_N_here_eV": {"r²SCAN": 0.78, "PBEsol": 0.76, "RPBE": 0.64}}, {"defect": "N as an interstitial", "searched": {"PET-MAD": {"starts": 68, "forms": 13, "paths": 87}, "r²SCAN": {"forms": 5, "paths": 5, "further_tops_looked_at": 3}}, "forms": [{"form": "A", "N": {"height_A": 0.12, "neighbours_A": {"Cu": [1.94, 1.97, 1.97, 1.98, 1.99, 2.12, 2.41]}, "next_atom_beyond_those_A": 3.34, "Voronoi_volume_A3": 7.7, "Bader_charge_e": -1.26}, "over_the_lowest_form_eV": {"r²SCAN": 0.0}}, {"form": "B", "N": {"height_A": 0.0, "neighbours_A": {"Cu": [2.02, 2.11, 2.11, 2.11, 2.11, 2.11, 2.12]}, "next_atom_beyond_those_A": 2.8, "Voronoi_volume_A3": 8.4, "Bader_charge_e": -1.19}, "over_the_lowest_form_eV": {"r²SCAN": 0.35}}, {"form": "C", "N": {"height_A": 1.47, "neighbours_A": {"Cu": [1.93, 1.97, 1.98, 1.98, 1.99]}, "next_atom_beyond_those_A": 2.55, "Voronoi_volume_A3": 8.4, "Bader_charge_e": -1.18}, "over_the_lowest_form_eV": {"r²SCAN": 0.44}}, {"form": "D", "N": {"height_A": 0.85, "neighbours_A": {"Cu": [1.92, 1.92, 1.92, 1.97, 1.99]}, "next_atom_beyond_those_A": 2.71, "Voronoi_volume_A3": 8.8, "Bader_charge_e": -1.16}, "over_the_lowest_form_eV": {"r²SCAN": 0.48}}, {"form": "E", "N": {"height_A": 0.0, "neighbours_A": {"Cu": [1.89, 1.89, 1.89, 1.92, 1.92]}, "next_atom_beyond_those_A": 2.94, "Voronoi_volume_A3": 8.5, "Bader_charge_e": -1.17}, "over_the_lowest_form_eV": {"r²SCAN": 0.53}}], "lowest_form_over_the_lowest_state_of_N_here_eV": {"r²SCAN": 0.0, "PBEsol": 0.0, "RPBE": 0.0}, "main_hops": [{"hop": 1, "between_forms": ["D", "B"], "atoms_that_move_A": [["N", 0.96]], "N_at_the_top": {"height_A": 0.54, "neighbours_A": {"Cu": [1.93, 1.96, 1.98, 2.0, 2.24, 2.32, 2.48]}, "next_atom_beyond_those_A": 2.79, "Voronoi_volume_A3": 8.6, "Bader_charge_e": -1.17}, "top_over_its_two_ends_eV": {"r²SCAN": [0.05, 0.17]}, "top_over_the_lowest_form_eV": {"r²SCAN": 0.52}}, {"hop": 2, "between_forms": ["B", "B"], "atoms_that_move_A": [["N", 3.58]], "N_at_the_top": {"height_A": 0.02, "neighbours_A": {"Cu": [1.9, 1.93, 1.93, 2.18, 2.21, 2.21, 2.23]}, "next_atom_beyond_those_A": 3.15, "Voronoi_volume_A3": 8.5, "Bader_charge_e": -1.19}, "top_over_its_two_ends_eV": {"r²SCAN": [0.28, 0.28]}, "top_over_the_lowest_form_eV": {"r²SCAN": 0.64}}, {"hop": 3, "between_forms": ["D", "C"], "atoms_that_move_A": [["N", 2.02]], "N_at_the_top": {"height_A": 1.1, "neighbours_A": {"Cu": [1.85, 1.87, 1.93, 1.96]}, "next_atom_beyond_those_A": 2.45, "Voronoi_volume_A3": 9.2, "Bader_charge_e": -1.14}, "top_over_its_two_ends_eV": {"r²SCAN": [0.19, 0.22]}, "top_over_the_lowest_form_eV": {"r²SCAN": 0.66}}, {"hop": 4, "between_forms": ["C", "E"], "atoms_that_move_A": [["N", 1.77]], "N_at_the_top": {"height_A": 0.54, "neighbours_A": {"Cu": [1.85, 1.86, 1.93, 1.95]}, "next_atom_beyond_those_A": 2.36, "Voronoi_volume_A3": 8.5, "Bader_charge_e": -1.17}, "top_over_its_two_ends_eV": {"r²SCAN": [0.3, 0.21]}, "top_over_the_lowest_form_eV": {"r²SCAN": 0.74}}, {"hop": 5, "between_forms": ["B", "E"], "atoms_that_move_A": [["N", 2.31]], "N_at_the_top": {"height_A": 0.0, "neighbours_A": {"Cu": [1.83, 1.84, 1.9, 1.91]}, "next_atom_beyond_those_A": 2.51, "Voronoi_volume_A3": 8.8, "Bader_charge_e": -1.14}, "top_over_its_two_ends_eV": {"r²SCAN": [0.68, 0.5]}, "top_over_the_lowest_form_eV": {"r²SCAN": 1.03}}], "lowest_route_along_[001]": {"hops_in_a_repeat": 1, "repeat_A": {"[001]": 3.58, "[1-30]": 0.0}, "highest_hop": 2, "migration_barrier_eV": {"r²SCAN": 0.64, "PBEsol": 0.61, "RPBE": 0.56}}, "lowest_route_along_[1-30]": {"hops_in_a_repeat": 4, "repeat_A": {"[001]": 0.0, "[1-30]": 5.65}, "highest_hop": 5, "migration_barrier_eV": {"r²SCAN": 1.03, "PBEsol": 0.99, "RPBE": 0.82}}}], "result": {"in the perfect crystal": {"carried_in_r²SCAN_by": "N as an interstitial", "activation_energy_eV": {"r²SCAN": 1.08, "PBEsol": 1.08, "RPBE": 0.86}}, "along [001]": {"carried_in_r²SCAN_by": "N as an interstitial", "activation_energy_eV": {"r²SCAN": 0.64, "PBEsol": 0.61, "RPBE": 0.56}}, "along [1-30]": {"carried_in_r²SCAN_by": "N as an interstitial", "activation_energy_eV": {"r²SCAN": 1.03, "PBEsol": 0.99, "RPBE": 0.82}}, "segregation_energy_eV_negative_if_bound": {"r²SCAN": -0.92, "PBEsol": -0.88, "RPBE": -0.7}, "easiest_top_over_the_lowest_state_in_the_perfect_crystal_eV": {"r²SCAN": -0.28, "PBEsol": -0.27, "RPBE": -0.14}, "easiest_direction_less_the_perfect_crystal_eV": {"r²SCAN": -0.44, "PBEsol": -0.47, "RPBE": -0.3}, "agreement": "The methods agree on the sign. In r²SCAN, PBEsol and RPBE the activation energy is lower along the boundary. They span 0.17 eV, or 36% of the largest.", "with_the_segregation_energy_counted": {"about": "That difference plus the segregation energy is the change in the activation energy of the flux of N, while it's dilute and in equilibrium with the perfect crystal. A strongly bound one soon fills its sites, and then gains less.", "easiest_direction_less_the_perfect_crystal_eV": {"r²SCAN": -1.36, "PBEsol": -1.35, "RPBE": -1.0}, "agreement": "The methods agree on the sign. In r²SCAN, PBEsol and RPBE that flux has a lower activation energy along the boundary. They span 0.36 eV, or 26% of the largest."}, "log10_rates": {"about": "The common logarithm of (kT/h) exp(−E/kT), per second, with that activation energy as E. The prefactor is assumed, and entropies and correlation are left out, so it may be off by a few powers of ten.", "at_100_C": {"easiest direction": {"r²SCAN": 4.2, "PBEsol": 4.7, "RPBE": 5.3, "spread": 1.1}, "perfect crystal": {"r²SCAN": -1.7, "PBEsol": -1.7, "RPBE": 1.3, "spread": 3.0}}, "at_400_C": {"easiest direction": {"r²SCAN": 8.4, "PBEsol": 8.6, "RPBE": 9.0, "spread": 0.6}, "perfect crystal": {"r²SCAN": 5.1, "PBEsol": 5.1, "RPBE": 6.7, "spread": 1.6}}}}, "structures": {"of": "N as an interstitial, at the boundary, relaxed in r²SCAN", "cell_A": [[7.1513, 5.6536, 0.0], [-7.1513, 5.6536, 0.0], [0.0, 0.0, 23.2678]], "boundary_at_z_A": 11.63, "symbols": "Cu Cu Cu Cu Cu Cu Cu Cu Cu Cu Cu Cu Cu Cu Cu Cu Cu Cu Cu Cu Cu Cu Cu Cu Cu Cu Cu Cu Cu Cu Cu Cu Cu Cu Cu Cu Cu Cu Cu Cu Cu Cu Cu Cu Cu Cu Cu Cu Cu Cu Cu Cu Cu Cu Cu Cu Cu Cu Cu Cu Cu Cu Cu Cu Cu Cu Cu Cu Cu Cu Cu Cu Cu Cu Cu Cu Cu Cu Cu Cu Cu Cu Cu Cu Cu Cu Cu Cu Cu Cu Cu Cu Cu Cu Cu Cu Cu Cu Cu Cu Cu Cu Cu Cu Cu Cu Cu Cu Cu Cu Cu Cu Cu Cu Cu Cu Cu Cu Cu Cu Cu Cu Cu Cu Cu Cu Cu Cu Cu Cu Cu Cu Cu Cu Cu Cu Cu Cu Cu Cu Cu Cu Cu Cu Cu Cu Cu Cu Cu Cu Cu Cu Cu Cu Cu Cu Cu Cu Cu Cu N", "lowest_form_A": [[-0.89, 10.37, 0.0], [-2.68, 6.55, 0.0], [-2.68, 8.78, 1.15], [-0.89, 7.06, 1.56], [-0.89, 7.06, 21.7], [-2.68, 8.78, 22.12], [2.68, 4.71, 0.0], [0.89, 0.9, 0.0], [0.89, 3.13, 1.15], [2.68, 1.4, 1.56], [2.68, 1.4, 21.7], [0.89, 3.13, 22.12], [2.68, 10.37, 0.0], [0.89, 6.55, 0.0], [0.89, 8.78, 1.15], [2.68, 7.06, 1.56], [2.68, 7.06, 21.7], [0.89, 8.78, 22.12], [6.26, 10.37, 0.0], [4.47, 6.55, 0.0], [4.47, 8.78, 1.15], [6.26, 7.06, 1.56], [6.26, 7.06, 21.7], [4.47, 8.78, 22.12], [-2.68, 11.01, 2.09], [-0.89, 9.35, 2.7], [-2.68, 7.61, 3.28], [-0.9, 5.94, 3.82], [-2.68, 9.9, 4.38], [-0.89, 8.2, 4.96], [-2.68, 6.5, 5.53], [-0.88, 10.47, 6.08], [-2.68, 8.78, 6.63], [-0.89, 7.07, 7.23], [-2.67, 11.04, 7.78], [-0.89, 9.36, 8.33], [-2.67, 7.64, 8.87], [-0.91, 5.95, 9.53], [-2.68, 9.94, 10.04], [-0.91, 8.18, 10.48], [-2.52, 6.55, 11.74], [-0.92, 10.37, 11.64], [-0.87, 8.17, 12.8], [-2.69, 9.9, 13.22], [-0.88, 5.94, 13.75], [-2.67, 7.61, 14.37], [-0.9, 9.34, 14.95], [-2.68, 11.02, 15.48], [-0.89, 7.05, 16.04], [-2.68, 8.76, 16.63], [-0.9, 10.46, 17.19], [-2.68, 6.49, 17.74], [-0.89, 8.19, 18.31], [-2.68, 9.89, 18.89], [-0.89, 5.93, 19.45], [-2.68, 7.61, 19.98], [-0.89, 9.35, 20.57], [-2.68, 11.01, 21.17], [0.89, 5.36, 2.09], [2.68, 3.7, 2.7], [0.9, 1.96, 3.28], [2.68, 0.28, 3.83], [0.89, 4.25, 4.37], [2.68, 2.55, 4.96], [0.9, 0.85, 5.53], [2.68, 4.82, 6.07], [0.89, 3.12, 6.63], [2.69, 1.42, 7.23], [0.89, 5.38, 7.78], [2.69, 3.72, 8.3], [0.89, 1.99, 8.86], [2.69, 0.31, 9.52], [0.9, 4.3, 10.04], [2.68, 2.62, 10.42], [0.73, 0.9, 11.75], [2.68, 4.81, 11.63], [2.68, 2.54, 12.8], [0.91, 4.25, 13.22], [2.68, 0.27, 13.8], [0.88, 1.95, 14.37], [2.68, 3.68, 14.94], [0.9, 5.36, 15.48], [2.68, 1.4, 16.04], [0.9, 3.1, 16.63], [2.68, 4.8, 17.18], [0.89, 0.84, 17.74], [2.68, 2.54, 18.3], [0.9, 4.24, 18.89], [2.68, 0.28, 19.44], [0.89, 1.95, 19.98], [2.68, 3.69, 20.57], [0.9, 5.36, 21.17], [0.9, 11.01, 2.1], [2.68, 9.35, 2.7], [0.89, 7.61, 3.28], [2.68, 5.94, 3.82], [0.9, 9.9, 4.39], [2.68, 8.2, 4.97], [0.89, 6.5, 5.52], [2.68, 10.46, 6.09], [0.9, 8.76, 6.66], [2.69, 7.07, 7.24], [0.9, 11.03, 7.8], [2.69, 9.35, 8.35], [0.89, 7.6, 8.92], [2.69, 5.95, 9.51], [0.89, 9.87, 10.05], [2.68, 8.15, 10.49], [0.86, 6.6, 11.64], [2.69, 10.34, 11.64], [2.68, 8.16, 12.79], [0.89, 9.87, 13.23], [2.68, 5.94, 13.75], [0.9, 7.59, 14.36], [2.68, 9.34, 14.94], [0.89, 11.02, 15.49], [2.68, 7.05, 16.04], [0.9, 8.76, 16.62], [2.68, 10.45, 17.19], [0.9, 6.49, 17.74], [2.68, 8.19, 18.3], [0.89, 9.89, 18.89], [2.68, 5.93, 19.44], [0.9, 7.61, 19.98], [2.68, 9.35, 20.57], [0.9, 11.01, 21.17], [4.47, 11.01, 2.1], [6.26, 9.35, 2.7], [4.47, 7.61, 3.28], [6.26, 5.94, 3.82], [4.47, 9.9, 4.39], [6.26, 8.2, 4.96], [4.47, 6.5, 5.52], [6.25, 10.47, 6.08], [4.47, 8.76, 6.66], [6.26, 7.07, 7.23], [4.47, 11.03, 7.79], [6.26, 9.36, 8.33], [4.48, 7.6, 8.92], [6.28, 5.95, 9.53], [4.49, 9.87, 10.06], [6.28, 8.18, 10.48], [4.51, 6.6, 11.63], [6.29, 10.37, 11.64], [6.24, 8.17, 12.8], [4.48, 9.88, 13.23], [6.25, 5.93, 13.75], [4.47, 7.59, 14.36], [6.26, 9.34, 14.94], [4.48, 11.02, 15.48], [6.26, 7.05, 16.04], [4.47, 8.76, 16.62], [6.26, 10.45, 17.19], [4.47, 6.49, 17.74], [6.26, 8.19, 18.31], [4.47, 9.89, 18.89], [6.26, 5.93, 19.45], [4.47, 7.61, 19.98], [6.26, 9.35, 20.57], [4.47, 11.01, 21.17], [2.68, 1.02, 11.51]], "top_of_the_easiest_route_A": [[-0.89, 10.37, 0.0], [-2.68, 6.55, 0.0], [-2.68, 8.78, 1.15], [-0.89, 7.06, 1.56], [-0.89, 7.06, 21.7], [-2.68, 8.78, 22.12], [2.68, 4.71, 0.0], [0.89, 0.9, 0.0], [0.89, 3.13, 1.15], [2.68, 1.4, 1.56], [2.68, 1.4, 21.7], [0.89, 3.13, 22.12], [2.68, 10.37, 0.0], [0.89, 6.55, 0.0], [0.89, 8.78, 1.15], [2.68, 7.06, 1.56], [2.68, 7.06, 21.7], [0.89, 8.78, 22.12], [6.26, 10.37, 0.0], [4.47, 6.55, 0.0], [4.47, 8.78, 1.15], [6.26, 7.06, 1.56], [6.26, 7.06, 21.7], [4.47, 8.78, 22.12], [-2.68, 11.01, 2.09], [-0.89, 9.35, 2.7], [-2.68, 7.61, 3.28], [-0.89, 5.93, 3.83], [-2.68, 9.9, 4.38], [-0.89, 8.2, 4.96], [-2.68, 6.49, 5.53], [-0.89, 10.48, 6.08], [-2.67, 8.76, 6.63], [-0.89, 7.04, 7.21], [-2.69, 11.03, 7.78], [-0.89, 9.33, 8.3], [-2.65, 7.59, 8.87], [-0.89, 5.87, 9.49], [-2.5, 9.99, 10.18], [-0.89, 8.02, 10.46], [-2.71, 6.51, 11.63], [-0.89, 11.46, 11.64], [-0.89, 8.04, 12.8], [-2.5, 10.0, 13.09], [-0.89, 5.88, 13.76], [-2.65, 7.59, 14.4], [-0.89, 9.34, 14.96], [-2.69, 11.04, 15.48], [-0.89, 7.04, 16.05], [-2.67, 8.76, 16.64], [-0.89, 10.48, 17.19], [-2.68, 6.49, 17.73], [-0.89, 8.2, 18.31], [-2.68, 9.9, 18.89], [-0.89, 5.93, 19.44], [-2.68, 7.61, 19.98], [-0.89, 9.35, 20.57], [-2.68, 11.01, 21.17], [0.9, 5.36, 2.1], [2.68, 3.7, 2.7], [0.9, 1.96, 3.28], [2.69, 0.28, 3.82], [0.9, 4.24, 4.38], [2.69, 2.54, 4.96], [0.91, 0.85, 5.52], [2.69, 4.81, 6.08], [0.92, 3.11, 6.66], [2.7, 1.41, 7.23], [0.91, 5.34, 7.8], [2.75, 3.72, 8.35], [0.95, 1.99, 8.93], [2.67, 0.3, 9.54], [0.92, 4.21, 10.08], [2.85, 2.59, 10.47], [1.22, 1.19, 11.64], [2.72, 4.75, 11.63], [2.85, 2.59, 12.8], [0.92, 4.22, 13.18], [2.68, 0.3, 13.72], [0.96, 1.99, 14.34], [2.75, 3.72, 14.91], [0.91, 5.35, 15.46], [2.7, 1.41, 16.04], [0.92, 3.11, 16.61], [2.69, 4.81, 17.19], [0.91, 0.85, 17.75], [2.69, 2.54, 18.31], [0.9, 4.24, 18.88], [2.69, 0.28, 19.45], [0.9, 1.96, 19.99], [2.68, 3.7, 20.57], [0.89, 5.36, 21.17], [0.9, 11.01, 2.09], [2.68, 9.35, 2.7], [0.89, 7.61, 3.28], [2.68, 5.93, 3.82], [0.89, 9.9, 4.38], [2.68, 8.2, 4.96], [0.89, 6.48, 5.53], [2.68, 10.46, 6.08], [0.89, 8.76, 6.63], [2.67, 7.07, 7.22], [0.91, 11.03, 7.78], [2.62, 9.37, 8.36], [0.87, 7.59, 8.86], [2.69, 5.96, 9.54], [0.71, 9.99, 10.19], [2.52, 8.24, 10.47], [0.94, 6.5, 11.65], [2.65, 10.41, 11.63], [2.53, 8.25, 12.8], [0.72, 10.0, 13.09], [2.69, 5.96, 13.72], [0.87, 7.6, 14.39], [2.62, 9.37, 14.91], [0.91, 11.04, 15.49], [2.67, 7.07, 16.04], [0.89, 8.77, 16.64], [2.68, 10.46, 17.19], [0.9, 6.49, 17.74], [2.68, 8.2, 18.31], [0.89, 9.9, 18.89], [2.68, 5.93, 19.45], [0.89, 7.61, 19.98], [2.68, 9.35, 20.57], [0.89, 11.01, 21.17], [4.47, 11.01, 2.1], [6.26, 9.35, 2.69], [4.47, 7.61, 3.28], [6.26, 5.94, 3.82], [4.47, 9.89, 4.38], [6.26, 8.21, 4.95], [4.46, 6.5, 5.52], [6.26, 10.44, 6.1], [4.44, 8.76, 6.66], [6.26, 7.11, 7.15], [4.46, 11.0, 7.8], [6.26, 9.31, 8.35], [4.42, 7.64, 8.93], [6.26, 6.03, 9.28], [4.45, 9.87, 10.08], [6.26, 8.12, 10.48], [4.14, 6.84, 11.62], [6.26, 10.38, 11.63], [6.26, 8.12, 12.78], [4.45, 9.88, 13.18], [6.26, 6.03, 13.99], [4.42, 7.64, 14.34], [6.26, 9.32, 14.92], [4.46, 11.0, 15.47], [6.26, 7.11, 16.12], [4.45, 8.77, 16.61], [6.26, 10.45, 17.17], [4.46, 6.5, 17.75], [6.26, 8.21, 18.32], [4.47, 9.89, 18.88], [6.26, 5.94, 19.44], [4.47, 7.61, 19.98], [6.26, 9.36, 20.57], [4.47, 11.01, 21.17], [-0.87, 9.56, 11.62]]}, "run_times": ["search for forms and paths on the learned potential PET-MAD, 12 runs (108 to 161 atoms): 1 to 440 s each on 8 vCPUs (AMD EPYC, AMD EPYC 9755, Intel Xeon).", "search for forms and paths on the learned potential PET-MAD, 2 runs (160 to 161 atoms): 30 to 1,543 s each on 16 vCPUs (AMD EPYC, AMD EPYC 9755).", "force constants on the learned potential PET-MAD, from which DFT's optimiser starts, 6 runs (160 to 161 atoms): 60 to 189 s each on 8 vCPUs (AMD EPYC, AMD EPYC 9755, Intel Xeon).", "r²SCAN relaxations of forms, paths and saddles in the DFT code, 7 runs (160 to 161 atoms): 13 to 46 s each on one H100.", "r²SCAN single point, with a search for lower electronic states, in the DFT code, 17 runs (108 to 161 atoms): 39 to 70 s each on one H100.", "PBEsol stresses of the perfect crystal, for its lattice, in the DFT code (1 atoms): 4 s on 16 vCPUs (AMD EPYC).", "PBEsol single point, with a search for lower electronic states, in the DFT code, 7 runs (108 to 160 atoms): 23 to 33 s each on one H100.", "RPBE stresses of the perfect crystal, for its lattice, in the DFT code (1 atoms): 5 s on 16 vCPUs (AMD EPYC).", "RPBE single point, with a search for lower electronic states, in the DFT code, 7 runs (108 to 160 atoms): 25 to 41 s each on one H100.", "PBEsol single point, with a search for lower electronic states, in the DFT code, 4 runs (160 to 161 atoms): 456 to 1,278 s each on 16 vCPUs (AMD EPYC, AMD EPYC 9755, Intel Xeon).", "RPBE single point, with a search for lower electronic states, in the DFT code, 4 runs (160 to 161 atoms): 647 to 1,036 s each on 16 vCPUs (AMD EPYC, AMD EPYC 9755, Intel Xeon, Intel Xeon 6975P-C).", "r²SCAN single point, with a search for lower electronic states, in the DFT code (160 atoms): 74 s on one H200.", "r²SCAN relaxations of forms, paths and saddles in the DFT code, 5 runs (108 to 109 atoms): 190 to 2,265 s each on 8 vCPUs (AMD EPYC 9755).", "r²SCAN single point, with a search for lower electronic states, in the DFT code (108 atoms): 481 s on 16 vCPUs (AMD EPYC)."]}